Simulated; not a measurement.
{"material": "P6₃/mmc AuSn(10-10) on Pmc2₁ InGaN₂(010) [wurtzite (10-10)]", "family": "metals on semiconductors and insulators", "design": {"substrate": "InGaN2", "film": "AuSn", "fit": 1}, "method": "One abrupt interface between two stoichiometric slabs in vacuum, at 0 K, with the film strained to the substrate. Indices are on the axes of each space group's standard setting. Each crystal was relaxed beforehand in r²SCAN+rVV10 in VASP. The learned potential PET-MAD ranked its faces and endings, and with D3 chose the arrangement, and but for magnetic metals and some other magnets set the film's thinning and inner displacements and each slab's far face, which DFT holds as they are. r²SCAN+rVV10 in our DFT code (PAW, 480 eV, dipole correction) relaxed up to 6 Å on each side of the interface, and the same atoms of each slab alone, for up to three pairs of endings. The values are those of the pair with the highest work of separation less the cost of its two cuts, which is the potential's less what the bare slabs gain in DFT. Band edges are those of the unstrained bulk crystals in HSE06, plus any spin–orbit shift from r²SCAN in VASP, lined up by the atoms' potentials in each slab's middle, and followed to the interface along any field there.", "check_against_measurements": {"summary": "The barriers were compared with published measurements on 249 pairs, whatever face was measured and with a pair's two barriers related by its measured gap, and were 0.45 eV off for electrons and 0.53 for holes (root mean square), with the largest misses on wide gaps. Their differences between two substrates under one metal beat predicting none, though for electrons only narrowly without the gaps of over 5 eV, but those between two metals on one substrate didn't: they were 0.44 eV off against 0.38, though 70% of those measured at 0.2 eV or more had the right sign. The works were compared with those of 62 pairs, mostly from liquid drops on ceramics or glass and then raised by 28% (the median by which the solid metals' calculated surface energies exceed their liquids' measured surface tensions), and were 0.76 J/m² too high on average, most of all on nitrides, SiC and diamond, and their differences were worse than predicting none (1.04 against 0.54 J/m²). The dipole is unchecked. Where two metals' barriers were calculated to differ by 0.65 eV or more, the measured difference was typically a third of that, so a ranking of metals is the calculation's, and may not hold in real contacts. The 25 electron barriers that were calculated at 0.6 eV or less, with 1.5 eV or more for holes, were 0.5 eV too low on average. About a fifth of the library was added after this comparison: most of its magnets, ordered alloys and semimetals, every crystal of over 24 atoms, and those with Pr, Nd or a noble gas. Eleven electron barriers with those metals, seven of them Cr's, were then 0.77 eV off, or 0.43 without Cr on BN, which was 2.2 eV too low. Three more were stopped unfinished.", "properties": {"electron barrier": {"bar": "missed, with an error in a change of substrate of 0.63 eV, against a bar of 0.40 and 1.31 for predicting no change", "least_change_taken_as_resolved": "0.65 eV"}, "hole barrier": {"bar": "missed, with an error in a change of substrate of 0.80 eV, against a bar of 0.40 and 1.71 for predicting no change", "least_change_taken_as_resolved": "0.8 eV"}}, "failed": {"a barrier's change between two metals on one substrate": "an error of 0.44 eV, against a bar of 0.40 and 0.38 for predicting no change", "work of separation": "an error in a change of 1.04 J/m², against a bar of 0.45 and 0.54 for predicting no change"}}, "known_limit": "Against measurements of liquid metals on crystals with a gap, this method's works of separation did worse than predicting no change. They are those of ideal, clean faces, and can be many times the measured ones, above all on diamond, SiC and nitrides.", "warnings": ["Under this face, InGaN₂'s ordered cell has planes with unlike shares of In and Ga, where a random alloy's are alike. So its bare levels and the values belong to this ordering and ending, and needn't be the alloy's.", "InGaN₂ is a small ordered cell, which stands for a crystal whose mixed atoms are usually disordered. Its gap and band edges may differ from a random one's by a few tenths of an eV.", "Nothing tests how far the two crystals would react in time, or whether this interface could be grown. Other faces, endings or oxygen contents can give very different values."], "caution": "Some of these results are doubtful; see the notes after them.", "substrate": {"formula": "InGaN2", "space_group": "Pmc2_1", "lattice_lengths_A": [3.341, 5.848, 5.45], "face": "(010)", "cells_in_the_ending": 1, "outer_planes_before_relaxing": "InN, GaN at 1.0 Å, GaN at 2.8 Å", "on_the_relaxed_bare_face": "each element's outermost atom lies at a depth of 0.0 Å for N, 0.2 Å for In and 0.8 Å for Ga", "hse06_gap_eV": 1.59, "r2scan_rvv10_gap_without_spin_orbit_coupling_eV": 0.82, "spin_orbit_coupling_included": true, "bare_ionisation_energy_eV": 5.82, "bare_electron_affinity_eV": 4.23}, "film": {"formula": "AuSn", "space_group": "P6_3/mmc", "lattice_lengths_A": [4.334, 4.334, 5.586], "face": "(10-10)", "cells_in_the_ending": 1, "outer_planes_before_relaxing": "Sn, Au₂ at 1.3 Å, Sn at 2.5 Å", "on_the_relaxed_bare_face": "each element's outermost atom lies at a depth of 0.0 Å for Sn and 1.1 Å for Au", "note": "The lattice lengths are the unstrained crystal's, and the bare levels the strained film's.", "bare_work_function_eV": 4.39}, "fit": "3 cells of AuSn(10-10) on 4 of InGaN₂(010), with [0001] along [001], in 72.8 Å² and 176 atoms; the film is strained by +2.8% and −2.4% in the plane and −0.7% along its normal", "values": {"electron_barrier_eV": 0.07, "hole_barrier_eV": 1.52, "work_of_separation_J_per_m2": 1.82, "shortest_distance_across_A": 2.15, "interface_dipole_eV": 0.09}, "standard_errors": {"electron_barrier_eV": 0.2, "hole_barrier_eV": 0.2, "interface_dipole_eV": 0.2}, "definitions": {"electron_barrier_eV": "The substrate's conduction edge less the Fermi level.", "hole_barrier_eV": "The Fermi level less the substrate's valence edge.", "work_of_separation_J_per_m2": "The energy to part the interface into two relaxed slabs, with the film still strained.", "shortest_distance_across_A": "The shortest distance between an atom of the substrate and one of the film.", "interface_dipole_eV": "How far joining raises the film's levels against the substrate's, from where a common vacuum level puts them.", "standard_errors": "Rough allowances for tied endings, a field in a slab, charge in r²SCAN's bands or a semimetal's gap on the k-mesh. They aren't statistical, and leave out the method's own error."}, "search": ["the learned potential PET-MAD, with D3's dispersion, relaxed 32 placings of 2 pairs of endings, and has a work of separation of 1.85 J/m² for this one", "InGaN₂ ends, before relaxing and in one cell of its face, in InN, GaN at 1.0 Å, GaN at 2.8 Å", "AuSn ends, before relaxing and in one cell of its face, in Sn, Au₂ at 1.3 Å, Sn at 2.5 Å", "InGaN₂'s indices are on its ordered cell's axes, and its (010) is the (10-10) face of its parent wurtzite"], "other_endings": ["in the same DFT with InGaN₂ ending in GaN, InN at 1.0 Å, which ranks 0.49 J/m² behind: electron barrier −0.17 eV, hole barrier 1.76 eV, dipole −0.41 eV and work of separation 1.38 J/m², with a bare ionisation energy of 6.56 eV for InGaN₂ and Sn–N nearest across (its joined cell's furthest atom, of Sn, moved 0.64 Å; less sure, for charge in r²SCAN's own bands and a negative barrier)"], "bonding": "shortest distance across 2.15 Å (Sn–N, the film's atom first); contacts within 1.17 times their covalent radii and 0.7 Å of both atoms' shortest: Sn–N 4.1 per nm² at 2.15–2.16 Å, Au–N 1.4 per nm² at 2.28 Å, Au–In 6.9 per nm² at 2.75–3.21 Å", "structure": {"cell_A": [[0.0, 5.45, 0.0], [-13.365, 0.0, 0.0], [0.0, 0.0, 50.4]], "symbols": "In N Ga N N Ga N In In N Ga N N Ga N In In N Ga N N Ga N In In N Ga N N Ga N In In N Ga N N Ga N In In N Ga N N Ga N In In N Ga N N Ga N In In N Ga N N Ga N In In N Ga N N Ga N In In N Ga N N Ga N In In N Ga N N Ga N In In N Ga N N Ga N In In N Ga N N Ga N In In N Ga N N Ga N In In N Ga N N Ga N In In N Ga N N Ga N In Sn Au Au Sn Sn Au Au Sn Sn Au Au Sn Sn Au Au Sn Sn Au Au Sn Sn Au Au Sn Sn Au Au Sn Sn Au Au Sn Sn Au Au Sn Sn Au Au Sn Sn Au Au Sn Sn Au Au Sn", "substrate_atoms": 128, "positions_from_the_learned_potential_A": [[-10.02, 5.25, 7.24], [-10.02, 3.22, 7.01], [-8.35, 2.71, 7.85], [-8.35, 0.78, 8.05], [-8.35, 3.5, 9.7], [-8.35, 5.43, 9.87], [-10.02, 0.57, 10.73], [-10.02, 2.74, 10.77], [-10.02, 5.45, 12.81], [-10.02, 3.28, 12.87], [-8.35, 2.72, 13.78], [-8.35, 0.77, 13.88], [-8.35, 3.5, 15.56], [-8.35, 5.44, 15.66], [-10.02, 0.55, 16.57], [-10.02, 2.72, 16.63], [-10.02, 5.45, 18.66], [-10.02, 3.28, 18.72], [-8.35, 2.72, 19.63], [-8.35, 0.77, 19.73], [-8.35, 3.5, 21.41], [-8.35, 5.44, 21.51], [-10.02, 0.55, 22.41], [-10.02, 2.72, 22.48], [-10.0, 5.44, 24.49], [-10.01, 3.28, 24.57], [-8.34, 2.72, 25.47], [-8.35, 0.77, 25.61], [-8.33, 3.5, 27.25], [-8.38, 5.44, 27.38], [-10.11, 0.55, 28.25], [-10.01, 2.73, 28.36], [-6.68, 5.25, 7.24], [-6.68, 3.22, 7.01], [-5.01, 2.71, 7.85], [-5.01, 0.78, 8.05], [-5.01, 3.5, 9.7], [-5.01, 5.43, 9.87], [-6.68, 0.57, 10.73], [-6.68, 2.74, 10.77], [-6.68, 5.45, 12.81], [-6.68, 3.28, 12.87], [-5.01, 2.72, 13.78], [-5.01, 0.77, 13.88], [-5.01, 3.5, 15.56], [-5.01, 5.44, 15.66], [-6.68, 0.55, 16.57], [-6.68, 2.72, 16.63], [-6.68, 5.45, 18.66], [-6.68, 3.28, 18.72], [-5.01, 2.72, 19.63], [-5.01, 0.77, 19.73], [-5.01, 3.5, 21.41], [-5.01, 5.44, 21.51], [-6.68, 0.55, 22.41], [-6.68, 2.72, 22.48], [-6.68, 0.0, 24.51], [-6.68, 3.28, 24.57], [-5.02, 2.72, 25.47], [-5.01, 0.77, 25.61], [-5.03, 3.5, 27.25], [-4.98, 5.44, 27.38], [-6.68, 0.56, 28.31], [-6.68, 2.75, 28.43], [-3.34, 5.25, 7.24], [-3.34, 3.22, 7.01], [-1.67, 2.71, 7.85], [-1.67, 0.78, 8.05], [-1.67, 3.5, 9.7], [-1.67, 5.43, 9.87], [-3.34, 0.57, 10.73], [-3.34, 2.74, 10.77], [-3.34, 5.45, 12.81], [-3.34, 3.28, 12.87], [-1.67, 2.72, 13.78], [-1.67, 0.77, 13.88], [-1.67, 3.5, 15.56], [-1.67, 5.44, 15.66], [-3.34, 0.55, 16.57], [-3.34, 2.72, 16.63], [-3.34, 5.45, 18.66], [-3.34, 3.28, 18.72], [-1.67, 2.72, 19.63], [-1.67, 0.77, 19.73], [-1.67, 3.5, 21.41], [-1.67, 5.44, 21.51], [-3.34, 0.55, 22.41], [-3.34, 2.72, 22.48], [-3.36, 5.44, 24.49], [-3.35, 3.28, 24.57], [-1.67, 2.72, 25.46], [-1.68, 0.78, 25.51], [-1.68, 3.51, 27.24], [-1.62, 0.02, 27.27], [-3.25, 0.55, 28.25], [-3.35, 2.73, 28.36], [-0.0, 5.25, 7.24], [-13.36, 3.22, 7.01], [-11.69, 2.71, 7.85], [-11.7, 0.78, 8.05], [-11.69, 3.5, 9.7], [-11.69, 5.43, 9.87], [-13.36, 0.57, 10.73], [-13.36, 2.74, 10.77], [0.0, 5.45, 12.81], [0.0, 3.28, 12.87], [-11.69, 2.72, 13.78], [-11.69, 0.77, 13.88], [-11.69, 3.5, 15.56], [-11.69, 5.44, 15.66], [0.0, 0.55, 16.57], [0.0, 2.72, 16.63], [0.0, 5.45, 18.66], [0.0, 3.28, 18.72], [-11.69, 2.72, 19.63], [-11.69, 0.77, 19.73], [-11.69, 3.5, 21.41], [-11.69, 5.44, 21.51], [0.0, 0.55, 22.41], [0.0, 2.72, 22.48], [-0.0, 5.45, 24.47], [-13.36, 3.28, 24.57], [-11.69, 2.72, 25.46], [-11.69, 0.78, 25.51], [-11.68, 3.51, 27.24], [-11.75, 0.02, 27.27], [-13.36, 0.62, 28.16], [-13.36, 2.77, 28.35], [-13.34, 2.09, 43.39], [-2.21, 0.73, 42.28], [-2.2, 3.46, 42.29], [-4.43, 4.82, 41.22], [-2.22, 2.1, 39.76], [-13.36, 0.73, 38.65], [-13.36, 3.46, 38.65], [-2.22, 4.82, 37.44], [-13.36, 2.1, 36.13], [-2.15, 0.75, 34.84], [-2.17, 3.48, 34.97], [-4.41, 4.75, 33.89], [-2.14, 2.2, 32.35], [-0.01, 0.72, 30.62], [-13.34, 3.47, 31.02], [-2.61, 5.22, 30.16], [-4.43, 2.09, 43.39], [-6.66, 0.73, 42.28], [-6.66, 3.46, 42.29], [-8.89, 4.82, 41.22], [-6.67, 2.1, 39.76], [-4.45, 0.73, 38.65], [-4.45, 3.46, 38.65], [-6.67, 4.82, 37.44], [-4.45, 2.1, 36.13], [-6.67, 0.77, 34.94], [-6.68, 3.5, 35.03], [-8.94, 4.76, 33.89], [-6.68, 2.4, 32.5], [-4.56, 0.84, 31.71], [-4.55, 3.41, 30.79], [-6.68, 5.21, 30.29], [-8.89, 2.09, 43.39], [-11.12, 0.73, 42.28], [-11.11, 3.46, 42.29], [-13.34, 4.82, 41.22], [-11.13, 2.1, 39.76], [-8.9, 0.73, 38.65], [-8.9, 3.46, 38.65], [-11.13, 4.82, 37.44], [-8.9, 2.1, 36.13], [-11.21, 0.75, 34.85], [-11.19, 3.48, 34.96], [-13.35, 4.95, 33.46], [-11.2, 2.19, 32.35], [-8.8, 0.83, 31.71], [-8.8, 3.4, 30.78], [-10.75, 5.21, 30.16]], "relaxed_positions_A": [[-10.02, 5.25, 7.24], [-10.02, 3.22, 7.01], [-8.35, 2.71, 7.85], [-8.35, 0.78, 8.05], [-8.35, 3.5, 9.7], [-8.35, 5.43, 9.87], [-10.02, 0.57, 10.73], [-10.02, 2.74, 10.77], [-10.02, 5.45, 12.81], [-10.02, 3.28, 12.87], [-8.35, 2.72, 13.78], [-8.35, 0.77, 13.88], [-8.35, 3.5, 15.56], [-8.35, 5.44, 15.66], [-10.02, 0.55, 16.57], [-10.02, 2.72, 16.63], [-10.02, 5.45, 18.66], [-10.02, 3.28, 18.72], [-8.35, 2.72, 19.63], [-8.35, 0.77, 19.73], [-8.35, 3.5, 21.41], [-8.35, 5.44, 21.51], [-10.02, 0.55, 22.41], [-10.02, 2.72, 22.48], [-10.0, 5.45, 24.5], [-10.02, 3.29, 24.57], [-8.35, 2.74, 25.48], [-8.35, 0.8, 25.6], [-8.33, 3.53, 27.24], [-8.38, 5.47, 27.38], [-10.09, 0.6, 28.24], [-10.0, 2.77, 28.38], [-6.68, 5.25, 7.24], [-6.68, 3.22, 7.01], [-5.01, 2.71, 7.85], [-5.01, 0.78, 8.05], [-5.01, 3.5, 9.7], [-5.01, 5.43, 9.87], [-6.68, 0.57, 10.73], [-6.68, 2.74, 10.77], [-6.68, 5.45, 12.81], [-6.68, 3.28, 12.87], [-5.01, 2.72, 13.78], [-5.01, 0.77, 13.88], [-5.01, 3.5, 15.56], [-5.01, 5.44, 15.66], [-6.68, 0.55, 16.57], [-6.68, 2.72, 16.63], [-6.68, 5.45, 18.66], [-6.68, 3.28, 18.72], [-5.01, 2.72, 19.63], [-5.01, 0.77, 19.73], [-5.01, 3.5, 21.41], [-5.01, 5.44, 21.51], [-6.68, 0.55, 22.41], [-6.68, 2.72, 22.48], [-6.68, 0.01, 24.52], [-6.68, 3.29, 24.56], [-5.02, 2.74, 25.48], [-5.01, 0.8, 25.6], [-5.03, 3.53, 27.24], [-4.99, 5.47, 27.38], [-6.68, 0.62, 28.31], [-6.68, 2.79, 28.43], [-3.34, 5.25, 7.24], [-3.34, 3.22, 7.01], [-1.67, 2.71, 7.85], [-1.67, 0.78, 8.05], [-1.67, 3.5, 9.7], [-1.67, 5.43, 9.87], [-3.34, 0.57, 10.73], [-3.34, 2.74, 10.77], [-3.34, 5.45, 12.81], [-3.34, 3.28, 12.87], [-1.67, 2.72, 13.78], [-1.67, 0.77, 13.88], [-1.67, 3.5, 15.56], [-1.67, 5.44, 15.66], [-3.34, 0.55, 16.57], [-3.34, 2.72, 16.63], [-3.34, 5.45, 18.66], [-3.34, 3.28, 18.72], [-1.67, 2.72, 19.63], [-1.67, 0.77, 19.73], [-1.67, 3.5, 21.41], [-1.67, 5.44, 21.51], [-3.34, 0.55, 22.41], [-3.34, 2.72, 22.48], [-3.36, 5.45, 24.5], [-3.35, 3.29, 24.57], [-1.67, 2.73, 25.48], [-1.68, 0.8, 25.51], [-1.68, 3.52, 27.26], [-1.63, 0.03, 27.27], [-3.27, 0.6, 28.24], [-3.36, 2.77, 28.38], [-0.0, 5.25, 7.24], [-13.36, 3.22, 7.01], [-11.69, 2.71, 7.85], [-11.7, 0.78, 8.05], [-11.69, 3.5, 9.7], [-11.69, 5.43, 9.87], [-13.36, 0.57, 10.73], [-13.36, 2.74, 10.77], [0.0, 5.45, 12.81], [0.0, 3.28, 12.87], [-11.69, 2.72, 13.78], [-11.69, 0.77, 13.88], [-11.69, 3.5, 15.56], [-11.69, 5.44, 15.66], [0.0, 0.55, 16.57], [0.0, 2.72, 16.63], [0.0, 5.45, 18.66], [0.0, 3.28, 18.72], [-11.69, 2.72, 19.63], [-11.69, 0.77, 19.73], [-11.69, 3.5, 21.41], [-11.69, 5.44, 21.51], [0.0, 0.55, 22.41], [0.0, 2.72, 22.48], [0.0, 5.45, 24.48], [-13.36, 3.29, 24.57], [-11.69, 2.73, 25.48], [-11.69, 0.8, 25.51], [-11.69, 3.52, 27.26], [-11.73, 0.03, 27.27], [-13.36, 0.63, 28.12], [-13.36, 2.79, 28.42], [-13.34, 2.02, 43.44], [-2.2, 0.65, 42.33], [-2.2, 3.39, 42.34], [-4.43, 4.74, 41.27], [-2.22, 2.02, 39.81], [-13.35, 0.66, 38.7], [-13.35, 3.38, 38.7], [-2.22, 4.75, 37.49], [-13.35, 2.02, 36.18], [-2.08, 0.64, 34.82], [-2.21, 3.38, 35.08], [-4.4, 4.66, 33.88], [-2.28, 2.21, 32.49], [0.0, 0.14, 30.34], [-13.36, 2.92, 31.17], [-2.68, 5.25, 30.16], [-4.43, 2.02, 43.44], [-6.66, 0.65, 42.33], [-6.66, 3.39, 42.34], [-8.89, 4.74, 41.27], [-6.67, 2.02, 39.81], [-4.45, 0.66, 38.7], [-4.44, 3.38, 38.7], [-6.67, 4.75, 37.49], [-4.45, 2.02, 36.18], [-6.67, 0.7, 34.88], [-6.67, 3.43, 35.11], [-8.95, 4.66, 33.88], [-6.68, 2.43, 32.53], [-4.59, 0.85, 31.75], [-4.6, 3.43, 30.79], [-6.68, 5.24, 30.28], [-8.88, 2.02, 43.44], [-11.11, 0.65, 42.33], [-11.11, 3.39, 42.34], [-13.34, 4.74, 41.27], [-11.13, 2.02, 39.81], [-8.9, 0.66, 38.7], [-8.9, 3.38, 38.7], [-11.13, 4.75, 37.49], [-8.9, 2.02, 36.18], [-11.27, 0.63, 34.81], [-11.13, 3.38, 35.09], [-13.36, 5.02, 33.18], [-11.07, 2.21, 32.5], [-8.77, 0.85, 31.74], [-8.76, 3.43, 30.78], [-10.68, 5.25, 30.16]], "largest_force_eV_per_A": 0.05}, "notes_on_the_results": {"warnings": ["The Fermi level has reached r²SCAN's own conduction band, whose carriers hold it back, so the barriers are less sure. The edges are read just behind the relaxed atoms."]}, "run_times": ["structure search with the learned potential PET-MAD and D3 (176 atoms): 328 s on 16 vCPUs (Intel Xeon).", "r²SCAN+rVV10 potentials and edges of a bulk crystal in our DFT code (8 atoms): 4 s on 16 vCPUs (AMD EPYC).", "HSE06 band edges of a bulk crystal in our DFT code (8 atoms): 22 s on 16 vCPUs (AMD EPYC).", "r²SCAN+rVV10 relaxation of a slab in our DFT code, 5 runs (48 to 176 atoms): 124 to 668 s each on 16 vCPUs (AMD EPYC).", "r²SCAN+rVV10 single point of a slab in our DFT code, 2 runs (176 atoms): 355 to 380 s each on 60 vCPUs (AMD EPYC).", "r²SCAN+rVV10 single point of a slab in our DFT code, 3 runs (48 to 128 atoms): 140 to 348 s each on 16 vCPUs (AMD EPYC, Intel Xeon)."]}